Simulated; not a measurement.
{"subject": "a clean grain boundary", "material": "Al3Sc (L12)", "boundary": "Σ3 (112)[1-10] symmetric tilt boundary", "method": "Plane-wave PAW DFT in our DFT code, at 0 K, without vibrations or spin–orbit coupling. The cell is a periodic bicrystal of 120 atoms, with two equivalent boundaries about 13 Å apart. r²SCAN relaxed its atoms (to 0.01 eV/Å, from a shaken start in place of the program's test for saddles) and its third vector, with the other two held at r²SCAN's bulk lattice. The boundary's energy is the bicrystal's excess over the perfect crystal, on the same k-points in the plane. The work of separation is the energy to part one boundary into two faces in the same repeat, so it has no plastic work and no larger reconstruction. The faces are as the cut leaves them, and may keep part of the boundary. r²SCAN relaxed the faces on a coarser mesh, and their energy is on the bicrystal's. The values in PBEsol and RPBE are single points on r²SCAN's structures, scaled evenly to each method's own bulk volume. The bicrystal's mesh has 40 k-points, a Gaussian smearing of 0.15 eV is extrapolated to none, and the smooth cutoff's middle is 450 eV in r²SCAN, 450 eV in PBEsol and 450 eV in RPBE. The search for lower electronic states was on for these energies.", "search": "Potentials only proposed the structures. 9,263 trials, many with annealing, varied the grains' slide and the boundary's number of atoms, in repeats of up to 2 coincidence cells, at the crystal's own composition. Most ran on the learned potential NEP89, and the learned potential PET-MAD ranked the best. The first two searches, which were independent, did not end on the same energy. r²SCAN relaxed 6 candidates, and this is the lowest that ended soundly, or the simplest within 0.003 J/m² plus 0.7% of it. The cut is the weakest that the potential found among 106 flat and wavy ones, with the two weakest compared in r²SCAN.", "lab_check": "Our energies of conducting compounds' boundaries have no lab check, as we found no usable measurement.", "our_tests": "These are of samples from all our crystals. Of 62 boundaries searched again, about three times as long and from other seeds, 4 fell by 3 to 5% in energy and no other by over 1%. In 30, grains 1.7 times as thick changed the energy by 1.3% on average (at most 6.5%), and the excess volume by 0.03 Å (10% of its mean). Relaxing 13 again, with no symmetry and the program's own tolerances and test for saddles, left 12 within 0.5%, while one grain of the other transformed. On six, VASP's r²SCAN was within 3% of our DFT code's in the work of separation, and in the energy within 4%, or 0.003 J/m² for a twin of 0.02.", "doubts": ["Its work of separation is an upper bound, as a larger repeat or a further search may find a weaker cut."], "geometry": {"relation": "The upper grain is the lower one turned by 180° about the boundary's normal.", "disorientation_deg": 60.0, "lower_grain's_directions": {"x": "[1-10]", "y": "[11-1]"}, "r²SCAN_lattice_constants_A": [4.087, 4.087, 4.087], "in_series": ["symmetric tilt about [1-10], at 70.5° (the tilt angle, which is 0° on (001))", "symmetric tilt about [-111], at 60.0° (the tilt angle, which is 0° on (110))", "the misorientation of the (111) twin, on other planes through [1-10], at 90.0° (the plane's inclination to (111))"]}, "boundary_energy_J_m2": {"r²SCAN": 0.94, "PBEsol": 0.891, "RPBE": 0.765}, "r²SCAN_form": {"about": "A bond joins unlike atoms within 3.61 Å, so any between like atoms go uncounted. An atom is disturbed if its nearest shells, of twelve or more atoms, lie, as a root mean square, over a tenth of the shortest bond from their places in either grain. A hole's radius is the distance from its middle to the nearest nucleus. Counts are for one boundary.", "excess_volume_A3_per_A2": 0.29, "repeat_in_coincidence_cells": 2, "repeat's_area_A2": 81.8, "the_boundary's_plane_is": "no mirror or glide plane", "disturbed_atoms_per_nm2": 31.8, "net_bonds_missing_per_nm2": 4.9, "bonds_cut_in_separation_per_nm2": 22.0, "shortest_distances_A": {"bicrystal": {"Al–Al": 2.67, "Al–Sc": 2.76, "Sc–Sc": 3.05}, "bulk": {"Al–Al": 2.89, "Al–Sc": 2.89, "Sc–Sc": 4.09}}, "roomiest_hole's_radius_A": {"bicrystal": 2.17, "bulk": 2.04}}, "r²SCAN_sites": {"about": "The 12 most disturbed of the boundary's unlike sites, and then the bulk's.", "columns": ["element", "height_over_the_boundary_A", "in_each_repeat", "bonds", "shortest_bond_A", "mean_bond_A", "voronoi_volume_A3", "bader_charge_e"], "rows": [["Al", -0.89, 2, 3, 2.95, 3.0, 17.8, -0.27], ["Sc", 0.12, 1, 11, 2.88, 3.1, 19.8, 1.25], ["Al", 0.42, 2, 4, 2.76, 2.84, 17.3, -0.8], ["Al", -0.89, 2, 4, 2.88, 2.96, 17.9, -0.42], ["Al", 1.83, 2, 4, 2.92, 2.99, 17.8, -0.41], ["Al", 0.35, 2, 3, 2.77, 2.8, 17.1, -0.54], ["Sc", 0.86, 2, 12, 2.82, 3.05, 19.2, 1.29], ["Al", -2.32, 2, 4, 2.83, 3.08, 18.9, -0.31], ["Al", 1.86, 2, 3, 2.91, 2.91, 17.4, -0.39], ["Al", 0.87, 1, 3, 2.82, 2.92, 18.5, -0.29], ["Sc", -1.96, 2, 11, 2.76, 2.84, 16.8, 1.22], ["Al", -1.91, 1, 3, 2.84, 2.88, 16.6, -0.2], ["Sc", "bulk", null, 12, 2.89, 2.89, 17.1, 1.26], ["Al", "bulk", null, 4, 2.89, 2.89, 17.1, -0.42]]}, "r²SCAN_other_forms": [{"repeat_in_coincidence_cells": 2, "boundary_energy_J_m2": 0.951, "excess_volume_A3_per_A2": 0.38}, {"repeat_in_coincidence_cells": 2, "boundary_energy_J_m2": 0.966, "excess_volume_A3_per_A2": 0.4}], "r²SCAN_structure": {"about": "The relaxed bicrystal, in Cartesian Å. One boundary lies at z = 12.81, and the other at about 0.", "cell": [[11.559, 0.0, 0.0], [0.0, 7.078, 0.0], [0.0, 0.0, 25.61]], "atoms": ["Sc 0.00 2.24 0.12", "Al 4.39 4.61 0.35", "Al 7.17 4.61 0.35", "Al 1.49 4.70 0.42", "Al 10.07 4.70 0.42", "Sc 2.96 2.21 0.86", "Sc 8.60 2.21 0.86", "Al 5.78 2.12 0.87", "Al 1.39 7.02 1.83", "Al 10.17 7.02 1.83", "Al 7.19 6.94 1.86", "Al 4.37 6.94 1.86", "Al 8.66 4.57 2.75", "Al 2.90 4.57 2.75", "Sc 5.78 4.56 2.78", "Sc 0.00 4.62 2.78", "Al 1.42 2.22 3.41", "Al 10.14 2.22 3.41", "Al 7.22 2.20 3.47", "Al 4.34 2.20 3.47", "Al 0.00 6.98 4.36", "Al 5.78 6.96 4.36", "Sc 8.67 6.97 4.36", "Sc 2.88 6.97 4.36", "Al 1.45 4.62 5.22", "Al 10.11 4.62 5.22", "Al 7.23 4.61 5.23", "Al 4.33 4.61 5.23", "Sc 0.00 2.26 5.98", "Al 8.68 2.25 5.99", "Al 2.88 2.25 5.99", "Sc 5.78 2.24 6.00", "Al 4.33 6.95 6.86", "Al 7.23 6.95 6.86", "Al 10.12 6.97 6.87", "Al 1.44 6.97 6.87", "Al 0.00 4.62 7.75", "Al 5.78 4.59 7.75", "Sc 2.89 4.61 7.76", "Sc 8.67 4.61 7.76", "Al 7.23 2.22 8.47", "Al 4.33 2.22 8.47", "Al 10.13 2.24 8.48", "Al 1.43 2.24 8.48", "Sc 5.78 6.95 9.34", "Al 8.66 6.95 9.38", "Al 2.90 6.95 9.38", "Sc 0.00 6.98 9.41", "Al 1.49 4.69 10.37", "Al 10.06 4.69 10.37", "Al 7.20 4.66 10.49", "Al 4.36 4.66 10.49", "Sc 8.68 2.27 10.85", "Sc 2.88 2.27 10.85", "Al 5.78 2.24 10.89", "Al 0.00 2.35 10.95", "Al 1.56 7.03 11.91", "Al 4.35 6.98 11.91", "Al 7.21 6.98 11.91", "Al 10.00 7.03 11.91", "Sc 0.00 4.83 12.93", "Al 7.17 2.47 13.16", "Al 4.39 2.47 13.16", "Al 10.07 2.38 13.22", "Al 1.49 2.38 13.22", "Sc 8.60 4.87 13.66", "Sc 2.96 4.87 13.66", "Al 5.78 4.96 13.67", "Al 10.17 0.05 14.63", "Al 1.39 0.05 14.63", "Al 4.37 0.13 14.67", "Al 7.19 0.13 14.67", "Al 2.90 2.51 15.55", "Al 8.66 2.51 15.55", "Sc 5.78 2.52 15.58", "Sc 0.00 2.46 15.58", "Al 10.14 4.86 16.22", "Al 1.42 4.86 16.22", "Al 4.34 4.88 16.28", "Al 7.22 4.88 16.28", "Al 0.00 0.10 17.16", "Al 5.78 0.12 17.16", "Sc 2.88 0.11 17.16", "Sc 8.67 0.11 17.16", "Al 10.11 2.46 18.03", "Al 1.45 2.46 18.03", "Al 4.33 2.47 18.03", "Al 7.23 2.47 18.03", "Sc 0.00 4.82 18.78", "Al 2.88 4.83 18.79", "Al 8.68 4.83 18.79", "Sc 5.78 4.84 18.81", "Al 7.23 0.13 19.67", "Al 4.33 0.13 19.67", "Al 1.44 0.11 19.68", "Al 10.12 0.11 19.68", "Al 0.00 2.46 20.55", "Al 5.78 2.49 20.55", "Sc 8.67 2.47 20.57", "Sc 2.89 2.47 20.57", "Al 4.33 4.86 21.28", "Al 7.23 4.86 21.28", "Al 1.43 4.84 21.28", "Al 10.13 4.84 21.28", "Sc 5.78 0.13 22.14", "Al 2.90 0.13 22.19", "Al 8.66 0.13 22.19", "Sc 0.00 0.10 22.21", "Al 10.06 2.38 23.18", "Al 1.49 2.38 23.18", "Al 4.36 2.42 23.29", "Al 7.20 2.42 23.29", "Sc 2.88 4.80 23.65", "Sc 8.68 4.80 23.65", "Al 5.78 4.83 23.70", "Al 0.00 4.73 23.75", "Al 10.00 0.05 24.72", "Al 7.21 0.09 24.72", "Al 4.35 0.09 24.72", "Al 1.56 0.05 24.72"]}, "notes_on_the_results": {"doubts": ["In r²SCAN the cleaved cell is spin-polarised."]}, "run_times": ["search for the boundary's low forms, on the learned potential NEP89 (in LAMMPS) and the learned potential PET-MAD, 5 runs: 744 to 1,723 s each on 16 vCPUs (AMD EPYC, Intel Xeon).", "r²SCAN relaxation of the bulk, in our DFT code (4 atoms): 14 s on 16 vCPUs (AMD EPYC).", "r²SCAN relaxation of one form of the boundary, with single points of it and of the perfect crystal, in our DFT code, 5 runs (64 to 120 atoms): 74 to 177 s each on 16 vCPUs (AMD EPYC).", "r²SCAN relaxation of one form of the boundary, with single points of it and of the perfect crystal, in our DFT code (136 atoms): 158 s on 32 vCPUs (AMD EPYC).", "choice of the supercell (240 atoms): 1 s on 16 vCPUs (AMD EPYC).", "r²SCAN relaxation of the boundary's supercell, in our DFT code, 2 runs (240 atoms): 27 to 49 s each on 32 vCPUs (AMD EPYC).", "search for the weakest cut, on the learned potential PET-MAD (120 atoms): 81 s on 16 vCPUs (AMD EPYC).", "r²SCAN relaxation and single point of the cleaved cell, in our DFT code, 2 runs (120 atoms): 611 to 827 s each on 32 vCPUs (AMD EPYC).", "r²SCAN single points of the bicrystal and the perfect crystal, in our DFT code, 3 runs (120 to 136 atoms): 186 to 368 s each on 32 vCPUs (AMD EPYC).", "PBEsol relaxation of the bulk, in our DFT code (4 atoms): 10 s on 16 vCPUs (AMD EPYC).", "PBEsol single points of the bicrystal and the perfect crystal, in our DFT code (120 atoms): 147 s on 16 vCPUs (AMD EPYC).", "PBEsol single point of the cleaved cell, in our DFT code (120 atoms): 111 s on 32 vCPUs (AMD EPYC).", "RPBE relaxation of the bulk, in our DFT code (4 atoms): 14 s on 16 vCPUs (AMD EPYC).", "RPBE single points of the bicrystal and the perfect crystal, in our DFT code (120 atoms): 160 s on 16 vCPUs (AMD EPYC).", "RPBE single point of the cleaved cell, in our DFT code (120 atoms): 141 s on 32 vCPUs (AMD EPYC)."]}